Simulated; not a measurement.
{"series": "Thermal ALD from Co(CO)3(NO) and Si2Cl6 and then H2", "what_changes": "the film or its face", "about": "These values are gathered from the members' own records, and the series may have further members that aren't given here. A pair of members is compared in the methods that have both. The methods disagree on it if two put it in opposite orders, each by more than any stated margin, and it's otherwise too close to tell if one is within that margin. Signs are counted likewise. A percentage is null where the mean size is within the margin. Agreement between methods doesn't show that they're right.", "quantities": [{"quantity": "the width of the film's window of self-limited growth up to 400 °C, in K (25 for each temperature in it)", "methods_and_checks": ["Our own mean-field simulations of thermal ALD on one face of the film, every 25 °C from 50 to 650 °C, with rate constants from plane-wave DFT: rev-vdW-DF2's structures and vibrations, and each functional's single points. Doses are 10 Pa of the precursor for 2 s and 100 Pa of each co-reactant for 10 s. optB88-vdW is close kin to rev-vdW-DF2, and RPBE has no dispersion, which can give a molecule a false barrier to landing. The model has only the film's own surface and buries free carbon only where a quantity says so, so it can miss the decomposition that ends a real window. It assumes that by-products never return, so that an uphill cycle can run, that a dose of Si or B limits itself, and that just one layer of a compound film can react in a cycle, and mixes freely. It also assumes that H and a co-reactant's own species don't crowd the precursor's, though in DFT's layers they do. Many windows rest on that, so a note gives rev-vdW-DF2's value with shared crowding where it differs. Each cycle has its own list of steps, whose choice can change a carbon-bearing precursor's growth hundreds of times, and decide whether there is any. A full layer can jam, since a step's products need their whole size in it, which can give a false lack of growth. Growth can be very sensitive to those sizes: making one residue 7% smaller cut one cycle's a hundredfold, and giving fragments that differ only in H their own sizes, in place of one, moved some onsets by over 200 K, in several functionals alike. Growth counts as the film's where it's near its composition, the precursor doesn't go on depositing with its residues, and no one foreign solid stays favoured, with over one atom a nm² of its foreign elements on the face, through all the doses (in unlimited growth, the precursor's) of the last cycle, or of most of the last ones where they swing. One usually is after some dose, so a real film may be impure. Growth doesn't count as self-limited where a longer dose of the precursor, or of a co-reactant with Al or Zn, was found to raise the deposit steeply, to several layers. All four functionals put every checked deposition from a halide, a carbonyl or RuO4 too far uphill, by about half of its enthalpy's mean size, so a lack of growth, or etching, may be false even where they agree. This model missed our pass mark against published processes (70% of each outcome right, and temperatures within 50 K, better than guessing their median and 75% in order). So did an earlier version, whose cases guided its changes. It ran at its own doses, on flat faces, and is fitted to no case, but wasn't built blind to any. Growth counted, self-limited or not, at any temperature that the paper tried, unless one foreign solid stayed favoured. The figures are rev-vdW-DF2's. Its new cases are too few for a pass. Of 6 processes that grew the metal, it grew it in 3, but all of those are just old cases with one more dose. In 6 that grew an oxide or a nitride, it grew no metal, but nothing else either. For 7 precursors, its temperatures of decomposition were a mean 219 K from the published ones (42% of the absolute temperature; +162 K with its sign), or 120 K (23%; +40 K) if their carbon can become graphite, against 85 K for guessing their median. Many of the published ones are only upper bounds, and one is disputed. On the old cases, which are no test of the changes, it grew the metal in 19 of the 24 that did (RPBE in 4, and rev-vdW-DF2 in 2 if every adsorbate crowds every other), and wrongly in 3 of the 11 that didn't. It was off by 78 K (16%; +58 K) in 18 lowest reported temperatures of growth, against 47 K for guessing, and by 267 K (50%; +255 K) in 8 of decomposition, or 126 K (24%; +37 K) with graphite, against 86 K. Temperatures outside 50 to 650 °C count as those ends, and without graphite 9 of the 15 precursors didn't decompose below 650 °C. Most of the processes that grew the metal burn the ligands of Ru, Rh or Ir, and none confirms the model's growth from a chloride, or of a silicide or an aluminide. The model also missed our pass mark on published processes for Co, Cu, Ni, Pt, W and four nitrides, with no silicide or aluminide among them. They were listed beforehand, but the model was then changed after runs on closely related cycles, and a few weren't calculated. In rev-vdW-DF2 it grew the metal in 13 of 15 that did (7 if every adsorbate crowds every other, and 4 in RPBE), though two of those were only a Cu precursor's own decomposition. The count stayed at 13 until more of nitrogen's steps were added, which made it 14, but that came after these results had been seen, so the gain is no test. It grew the metal in just 2 of 12 more that had been set aside as poorer tests. It grew a conducting nitride in 2 of 10 that did, and only from 450 °C. Of 28 that gave an oxide, another nitride or nothing, it wrongly grew the conductor in 11 (4 with that crowding), and nothing in 14. With O₂ or O₃ as the only co-reactant, all 12 processes of Co, Cu, Ni and W really gave oxides, but it gave the metal in 7. It was off by a mean 122 K (23% of the absolute temperature; +89 K with its sign) in 11 lowest reported temperatures of growth, most of all on the nitrides, against 79 K for guessing their median. In 11 temperatures of decomposition, many only bounds and none on Cu or Ni, it was off by 264 K (51%; +264 K), or 135 K (26%; +84 K) with graphite, against 66 K. Those figures count as 650 °C the 2 that didn't grow below that, and the 7 that didn't decompose (1 with graphite)."], "members": [{"member": "CoSi(100)", "note": "Any metal from the precursor by itself grows at this compound face's rates, though it would soon cover the face, so such growth may be false. The precursor's carbon has no sink in the model's main runs, so any that stays shuts the face, and limits the growth by assumption. A lack of deposition by the precursor alone, or a window's upper end, is therefore no sign that it's stable. In the other limit, if its carbon can also become graphite with no barrier, which may be too easy, the precursor alone first goes on depositing at 200 °C in rev-vdW-DF2. Only bare C atoms and chains become graphite, so any other fragments can jam the face, and delay that by over 100 K. Growth counts as self-limited at 350 to 425 °C in optB88-vdW, but may not be saturated, since at up to 100 K less the deposit rises steeply with a longer dose. At 150 °C in r²SCAN+rVV10 the cycles don't settle, but swing, and their mean is given. Such swings need the model's uniform layer, and may not be real. Near or below the simulated amounts of O*, DFT's layers rebuild the face or react, so their saturation is unsure, and a real face may go on reacting.", "rev-vdW-DF2": 0.0, "r²SCAN+rVV10": 0.0, "optB88-vdW": 0.0, "RPBE": 0.0}, {"member": "CoSi₂(110)", "note": "The precursor's carbon has no sink in the model's main runs, so any that stays shuts the face, and limits the growth by assumption. A lack of deposition by the precursor alone, or a window's upper end, is therefore no sign that it's stable. In the other limit, if its carbon can also become graphite with no barrier, which may be too easy, the precursor alone still stops up to 650 °C in rev-vdW-DF2. Other residues, or fragments that don't reach bare C, can still shut the face, so that is no sign of stability either. Near or below the simulated amounts of N* and O*, DFT's layers rebuild the face or react, so their saturation is unsure, and a real face may go on reacting.", "rev-vdW-DF2": 0.0, "r²SCAN+rVV10": 0.0, "optB88-vdW": 0.0, "RPBE": 0.0}, {"member": "CoSi₂(111)", "note": "The precursor's carbon has no sink in the model's main runs, so any that stays shuts the face, and limits the growth by assumption. A lack of deposition by the precursor alone, or a window's upper end, is therefore no sign that it's stable. In the other limit, if its carbon can also become graphite with no barrier, which may be too easy, the precursor alone still stops up to 650 °C in rev-vdW-DF2. Other residues, or fragments that don't reach bare C, can still shut the face, so that is no sign of stability either. Near or below the simulated amounts of O*, DFT's layers rebuild the face or react, so their saturation is unsure, and a real face may go on reacting.", "rev-vdW-DF2": 0.0, "r²SCAN+rVV10": 0.0, "optB88-vdW": 0.0, "RPBE": 0.0}], "agreement": {"margin": 25.0, "all methods but RPBE": {"on_each_member's_sign": {"agree": 0, "disagree": 0, "too_close_to_tell": 3}, "on_each_pair's_order": {"agree": 0, "disagree": 0, "too_close_to_tell": 3}}, "all methods": {"on_each_member's_sign": {"agree": 0, "disagree": 0, "too_close_to_tell": 3}, "on_each_pair's_order": {"agree": 0, "disagree": 0, "too_close_to_tell": 3}}, "r²SCAN+rVV10 against rev-vdW-DF2": {"on_each_member's_sign": {"agree": 0, "disagree": 0, "too_close_to_tell": 3}, "on_each_pair's_order": {"agree": 0, "disagree": 0, "too_close_to_tell": 3}, "mean_difference": 0.0, "mean_absolute_difference_as_percent_of_the_mean_size": null, "mean_absolute_difference_in_changes_between_members_as_percent_of_their_mean_size": null}, "optB88-vdW against rev-vdW-DF2": {"on_each_member's_sign": {"agree": 0, "disagree": 0, "too_close_to_tell": 3}, "on_each_pair's_order": {"agree": 0, "disagree": 0, "too_close_to_tell": 3}, "mean_difference": 0.0, "mean_absolute_difference_as_percent_of_the_mean_size": null, "mean_absolute_difference_in_changes_between_members_as_percent_of_their_mean_size": null}, "RPBE against rev-vdW-DF2": {"on_each_member's_sign": {"agree": 0, "disagree": 0, "too_close_to_tell": 3}, "on_each_pair's_order": {"agree": 0, "disagree": 0, "too_close_to_tell": 3}, "mean_difference": 0.0, "mean_absolute_difference_as_percent_of_the_mean_size": null, "mean_absolute_difference_in_changes_between_members_as_percent_of_their_mean_size": null}}}]}